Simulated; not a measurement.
{"material": "P6₃mc BeO(10-10) on Pmc2₁ AlGaN₂(010) [wurtzite (10-10)]", "family": "junctions of semiconductors and insulators", "design": {"substrate": "AlGaN2", "film": "BeO", "fit": 1}, "method": "One abrupt interface between two stoichiometric slabs in vacuum, at 0 K, with the film strained to the substrate. Indices are on the axes of each space group's standard setting. Each crystal was relaxed beforehand in r²SCAN+rVV10 in VASP. The learned potential PET-MAD ranked its faces and endings, and with D3 chose the arrangement, and but for magnetic metals and some other magnets set the film's thinning and inner displacements and each slab's far face, which DFT holds as they are. r²SCAN+rVV10 in our DFT code (PAW, 480 eV, dipole correction) relaxed up to 6 Å on each side of the interface, and the same atoms of each slab alone, for up to three pairs of endings. The values are those of the pair with the highest work of separation less the cost of its two cuts, which is the potential's less what the bare slabs gain in DFT. Band edges are those of the unstrained bulk crystals in HSE06, plus any spin–orbit shift from r²SCAN in VASP, lined up by the atoms' potentials in each slab's middle, and followed to the interface along any field there.", "check_against_measurements": {"summary": "The valence offsets were compared with published measurements on 103 pairs, whatever face was measured, and the conduction offsets on 40, many of them derived from measured gaps. They were 0.91 and 0.93 eV off (root mean square). Half of the valence offsets were within 0.38 eV, but 19 missed by over 1 eV, and the worst by 3.9 eV. Sorted afterwards, those with a face that is said to be made neutral by a partly filled plane, or with a warning of a field, did no better than predicting no change, and those with a gap of over 6 eV were about 1.2 eV off. The work and the dipole are unchecked. About a fifth of the library was added after this comparison: most of its magnets, ordered alloys and semimetals, every crystal of over 24 atoms, and those with Pr, Nd or a noble gas.", "properties": {"valence offset": {"bar": "missed, with a mean error in a change of 0.92 eV, against a bar of 0.35 and 1.76 for predicting no change", "least_change_taken_as_resolved": "0.95 eV"}, "conduction offset": {"bar": "missed, with a mean error in a change of 0.70 eV, against a bar of 0.35 and 1.42 for predicting no change", "least_change_taken_as_resolved": "0.95 eV"}}}, "warnings": ["AlGaN₂ is a small ordered cell, which stands for a crystal whose mixed atoms are usually disordered. Its gap and band edges may differ from a random one's by a few tenths of an eV.", "Nothing tests whether the two crystals would react, or whether this interface could be grown. Other faces, endings or oxygen contents can give very different values."], "caution": "Some of these results are doubtful; see the notes after them.", "substrate": {"formula": "AlGaN2", "space_group": "Pmc2_1", "lattice_lengths_A": [3.141, 5.435, 5.088], "face": "(010)", "cells_in_the_ending": 1, "outer_planes_before_relaxing": "GaN, AlN at 0.9 Å, AlN at 2.7 Å", "hse06_gap_eV": 4.39, "r2scan_rvv10_gap_without_spin_orbit_coupling_eV": 3.55, "spin_orbit_coupling_included": true, "bare_ionisation_energy_eV": 6.84, "bare_electron_affinity_eV": 2.45}, "film": {"formula": "BeO", "space_group": "P6_3mc", "lattice_lengths_A": [2.689, 2.689, 4.366], "face": "(10-10)", "cells_in_the_ending": 1, "outer_planes_before_relaxing": "BeO, BeO at 0.8 Å, BeO at 2.3 Å", "note": "The lattice lengths are the unstrained crystal's, and the bare levels the strained film's.", "hse06_gap_eV": 9.59, "r2scan_rvv10_gap_without_spin_orbit_coupling_eV": 8.51, "spin_orbit_coupling_included": false, "bare_ionisation_energy_eV": 8.52, "bare_electron_affinity_eV": -1.07}, "fit": "4 cells of BeO(10-10) on 3 of AlGaN₂(010), with [1-21-3] along [001], in 47.9 Å² and 208 atoms; the film is strained by +4.4% and −2.2% in the plane and −0.2% along its normal", "values": {"valence_offset_eV": -1.71, "conduction_offset_eV": 3.5, "work_of_separation_J_per_m2": 0.97, "shortest_distance_across_A": 1.7, "interface_dipole_eV": -0.02, "alignment": "straddling (type I), with the lower conduction edge in AlGaN₂ and the higher valence edge in AlGaN₂"}, "standard_errors": {}, "definitions": {"valence_offset_eV": "The film's valence edge less the substrate's.", "conduction_offset_eV": "The film's conduction edge less the substrate's.", "work_of_separation_J_per_m2": "The energy to part the interface into two relaxed slabs, with the film still strained.", "shortest_distance_across_A": "The shortest distance between an atom of the substrate and one of the film.", "interface_dipole_eV": "How far joining raises the film's levels against the substrate's, from where a common vacuum level puts them."}, "search": ["the learned potential PET-MAD, with D3's dispersion, relaxed 32 placings, and has a work of separation of 1.05 J/m² for this one", "AlGaN₂ ends, before relaxing and in one cell of its face, in GaN, AlN at 0.9 Å, AlN at 2.7 Å", "BeO ends, before relaxing and in one cell of its face, in BeO, BeO at 0.8 Å, BeO at 2.3 Å", "AlGaN₂'s indices are on its ordered cell's axes, and its (010) is the (10-10) face of its parent wurtzite"], "other_endings": [], "bonding": "shortest distance across 1.70 Å (Be–N, the film's atom first); contacts within 1.17 times their covalent radii and 0.7 Å of both atoms' shortest: Be–N 4.2 per nm² at 1.70–1.90 Å, O–Ga 2.1 per nm² at 1.98 Å", "structure": {"cell_A": [[0.0, 5.088, 0.0], [-9.424, 0.0, 0.0], [0.0, 0.0, 50.4]], "symbols": "Ga N Al N N Al N Ga Ga N Al N N Al N Ga Ga N Al N N Al N Ga Ga N Al N N Al N Ga Ga N Al N N Al N Ga Ga N Al N N Al N Ga Ga N Al N N Al N Ga Ga N Al N N Al N Ga Ga N Al N N Al N Ga Ga N Al N N Al N Ga Ga N Al N N Al N Ga Ga N Al N N Al N Ga Be O Be O Be O Be O Be O Be O Be O Be O Be O Be O Be O Be O Be O Be O Be O Be O Be O Be O Be O Be O Be O Be O Be O Be O Be O Be O Be O Be O Be O Be O Be O Be O Be O Be O Be O Be O Be O Be O Be O Be O Be O Be O Be O Be O Be O Be O Be O Be O Be O Be O Be O Be O Be O Be O Be O Be O", "substrate_atoms": 96, "positions_from_the_learned_potential_A": [[-6.28, 0.17, 7.23], [-6.28, 1.96, 7.02], [-4.71, 2.53, 7.78], [-4.71, 4.42, 7.89], [-4.71, 1.89, 9.62], [-4.71, 0.01, 9.71], [-6.28, 4.5, 10.53], [-6.28, 2.53, 10.55], [-6.28, 0.0, 12.39], [-6.28, 1.96, 12.42], [-4.71, 2.54, 13.29], [-4.71, 4.43, 13.33], [-4.71, 1.89, 15.06], [-4.71, 0.0, 15.09], [-6.28, 4.51, 15.97], [-6.28, 2.55, 16.0], [-6.28, 0.0, 17.83], [-6.28, 1.96, 17.85], [-4.71, 2.54, 18.73], [-4.71, 4.43, 18.76], [-4.71, 1.89, 20.49], [-4.71, 0.0, 20.53], [-6.28, 4.51, 21.4], [-6.28, 2.55, 21.43], [-6.27, 5.07, 23.29], [-6.29, 1.96, 23.32], [-4.68, 2.54, 24.13], [-4.66, 4.42, 24.18], [-4.69, 1.83, 25.93], [-4.65, 5.02, 26.02], [-6.29, 4.47, 26.52], [-6.31, 2.68, 26.46], [-3.14, 0.17, 7.23], [-3.14, 1.96, 7.02], [-1.57, 2.53, 7.78], [-1.57, 4.42, 7.89], [-1.57, 1.89, 9.62], [-1.57, 0.01, 9.71], [-3.14, 4.5, 10.53], [-3.14, 2.53, 10.55], [-3.14, 0.0, 12.39], [-3.14, 1.96, 12.42], [-1.57, 2.54, 13.29], [-1.57, 4.43, 13.33], [-1.57, 1.89, 15.06], [-1.57, 0.0, 15.09], [-3.14, 4.51, 15.97], [-3.14, 2.55, 16.0], [-3.14, 0.0, 17.83], [-3.14, 1.96, 17.85], [-1.57, 2.54, 18.73], [-1.57, 4.43, 18.76], [-1.57, 1.89, 20.49], [-1.57, 0.0, 20.53], [-3.14, 4.51, 21.4], [-3.14, 2.55, 21.43], [-3.12, 5.08, 23.25], [-3.13, 1.95, 23.27], [-1.58, 2.55, 24.15], [-1.56, 4.44, 24.19], [-1.57, 1.89, 25.91], [-1.54, 5.09, 25.97], [-3.05, 4.36, 26.89], [-3.13, 2.44, 26.82], [-0.0, 0.17, 7.23], [-9.42, 1.96, 7.02], [-7.85, 2.53, 7.78], [-7.85, 4.42, 7.89], [-7.85, 1.89, 9.62], [-7.85, 0.01, 9.71], [-0.0, 4.5, 10.53], [-0.0, 2.53, 10.55], [0.0, 0.0, 12.39], [0.0, 1.96, 12.42], [-7.85, 2.54, 13.29], [-7.85, 4.43, 13.33], [-7.85, 1.89, 15.06], [-7.85, 0.0, 15.09], [0.0, 4.51, 15.97], [0.0, 2.55, 16.0], [0.0, 0.0, 17.83], [0.0, 1.96, 17.85], [-7.85, 2.54, 18.73], [-7.85, 4.43, 18.76], [-7.85, 1.89, 20.49], [-7.85, 0.0, 20.53], [0.0, 4.51, 21.4], [0.0, 2.55, 21.43], [-0.01, 0.01, 23.24], [-0.02, 1.96, 23.27], [-7.9, 2.57, 24.14], [-7.9, 4.46, 24.16], [-7.96, 1.93, 25.96], [-7.89, 0.03, 25.97], [-0.0, 4.68, 26.92], [-0.08, 2.74, 26.89], [-0.02, 3.48, 43.16], [-0.82, 4.74, 43.38], [-9.35, 0.79, 42.76], [-0.85, 2.22, 42.7], [-8.2, 4.0, 41.07], [-9.08, 0.32, 41.11], [-1.11, 0.16, 40.35], [-2.02, 1.59, 40.34], [-9.37, 3.35, 38.79], [-0.84, 4.78, 38.8], [-9.37, 0.81, 38.02], [-0.84, 2.24, 38.02], [-8.19, 3.99, 36.47], [-9.08, 0.33, 36.48], [-1.12, 0.17, 35.7], [-2.02, 1.6, 35.69], [-9.37, 3.35, 34.15], [-0.84, 4.78, 34.15], [-9.37, 0.81, 33.37], [-0.84, 2.24, 33.37], [-8.2, 3.97, 31.83], [-9.11, 0.29, 31.82], [-8.25, 1.39, 31.07], [-9.09, 2.83, 31.07], [-9.34, 3.28, 29.51], [-0.91, 4.67, 29.47], [-9.41, 0.51, 28.59], [-0.7, 2.11, 28.63], [-2.38, 2.21, 43.16], [-3.17, 3.47, 43.38], [-2.28, 4.61, 42.76], [-3.2, 0.95, 42.7], [-1.13, 2.73, 41.07], [-2.01, 4.14, 41.11], [-3.47, 3.98, 40.35], [-4.38, 0.32, 40.34], [-2.3, 2.08, 38.79], [-3.19, 3.51, 38.8], [-2.3, 4.62, 38.02], [-3.2, 0.97, 38.02], [-1.12, 2.72, 36.47], [-2.02, 4.15, 36.48], [-3.48, 3.99, 35.7], [-4.37, 0.33, 35.69], [-2.3, 2.08, 34.15], [-3.19, 3.51, 34.15], [-2.3, 4.62, 33.37], [-3.2, 0.97, 33.37], [-1.12, 2.71, 31.83], [-2.02, 4.14, 31.83], [-1.14, 0.14, 31.0], [-2.0, 1.61, 31.0], [-2.24, 2.13, 29.48], [-3.22, 3.58, 29.51], [-2.62, 4.74, 28.52], [-3.21, 1.19, 28.65], [-4.74, 0.93, 43.16], [-5.53, 2.2, 43.38], [-4.64, 3.34, 42.76], [-5.56, 4.77, 42.7], [-3.49, 1.46, 41.07], [-4.37, 2.86, 41.11], [-5.83, 2.71, 40.35], [-6.73, 4.14, 40.34], [-4.66, 0.81, 38.79], [-5.55, 2.24, 38.8], [-4.66, 3.35, 38.02], [-5.55, 4.78, 38.02], [-3.48, 1.44, 36.47], [-4.37, 2.87, 36.48], [-5.84, 2.72, 35.7], [-6.73, 4.14, 35.69], [-4.66, 0.81, 34.15], [-5.55, 2.24, 34.15], [-4.66, 3.35, 33.37], [-5.55, 4.78, 33.37], [-3.46, 1.47, 31.83], [-4.37, 2.9, 31.82], [-3.46, 4.05, 31.1], [-4.34, 0.38, 31.08], [-4.65, 0.88, 29.5], [-5.57, 2.24, 29.51], [-4.74, 3.52, 29.14], [-5.5, 4.79, 28.96], [-7.09, 4.75, 43.16], [-7.88, 0.93, 43.38], [-6.99, 2.06, 42.76], [-7.92, 3.49, 42.7], [-5.84, 0.18, 41.07], [-6.72, 1.59, 41.11], [-8.18, 1.43, 40.35], [-9.09, 2.87, 40.34], [-7.01, 4.62, 38.79], [-7.91, 0.97, 38.8], [-7.01, 2.08, 38.02], [-7.91, 3.51, 38.02], [-5.84, 0.17, 36.47], [-6.73, 1.6, 36.48], [-8.19, 1.44, 35.7], [-9.09, 2.87, 35.69], [-7.01, 4.62, 34.15], [-7.91, 0.97, 34.15], [-7.01, 2.08, 33.37], [-7.91, 3.51, 33.37], [-5.83, 0.17, 31.83], [-6.75, 1.58, 31.81], [-5.86, 2.75, 31.15], [-6.73, 4.13, 31.11], [-6.99, 4.58, 29.47], [-7.93, 0.84, 29.44], [-7.11, 2.1, 29.12], [-7.86, 3.37, 28.87]], "relaxed_positions_A": [[-6.28, 0.17, 7.23], [-6.28, 1.96, 7.02], [-4.71, 2.53, 7.78], [-4.71, 4.42, 7.89], [-4.71, 1.89, 9.62], [-4.71, 0.01, 9.71], [-6.28, 4.5, 10.53], [-6.28, 2.53, 10.55], [-6.28, 0.0, 12.39], [-6.28, 1.96, 12.42], [-4.71, 2.54, 13.29], [-4.71, 4.43, 13.33], [-4.71, 1.89, 15.06], [-4.71, 0.0, 15.09], [-6.28, 4.51, 15.97], [-6.28, 2.55, 16.0], [-6.28, 0.0, 17.83], [-6.28, 1.96, 17.85], [-4.71, 2.54, 18.73], [-4.71, 4.43, 18.76], [-4.71, 1.89, 20.49], [-4.71, 0.0, 20.53], [-6.28, 4.51, 21.4], [-6.28, 2.55, 21.43], [-6.28, 5.07, 23.29], [-6.3, 1.96, 23.32], [-4.69, 2.54, 24.13], [-4.66, 4.42, 24.18], [-4.7, 1.83, 25.93], [-4.66, 5.01, 26.01], [-6.29, 4.46, 26.54], [-6.32, 2.67, 26.49], [-3.14, 0.17, 7.23], [-3.14, 1.96, 7.02], [-1.57, 2.53, 7.78], [-1.57, 4.42, 7.89], [-1.57, 1.89, 9.62], [-1.57, 0.01, 9.71], [-3.14, 4.5, 10.53], [-3.14, 2.53, 10.55], [-3.14, 0.0, 12.39], [-3.14, 1.96, 12.42], [-1.57, 2.54, 13.29], [-1.57, 4.43, 13.33], [-1.57, 1.89, 15.06], [-1.57, 0.0, 15.09], [-3.14, 4.51, 15.97], [-3.14, 2.55, 16.0], [-3.14, 0.0, 17.83], [-3.14, 1.96, 17.85], [-1.57, 2.54, 18.73], [-1.57, 4.43, 18.76], [-1.57, 1.89, 20.49], [-1.57, 0.0, 20.53], [-3.14, 4.51, 21.4], [-3.14, 2.55, 21.43], [-3.12, 5.08, 23.25], [-3.13, 1.95, 23.28], [-1.58, 2.55, 24.15], [-1.56, 4.43, 24.2], [-1.56, 1.88, 25.91], [-1.54, 5.08, 25.98], [-3.06, 4.36, 26.9], [-3.13, 2.45, 26.8], [-0.0, 0.17, 7.23], [-9.42, 1.96, 7.02], [-7.85, 2.53, 7.78], [-7.85, 4.42, 7.89], [-7.85, 1.89, 9.62], [-7.85, 0.01, 9.71], [-0.0, 4.5, 10.53], [-0.0, 2.53, 10.55], [0.0, 0.0, 12.39], [0.0, 1.96, 12.42], [-7.85, 2.54, 13.29], [-7.85, 4.43, 13.33], [-7.85, 1.89, 15.06], [-7.85, 0.0, 15.09], [0.0, 4.51, 15.97], [0.0, 2.55, 16.0], [0.0, 0.0, 17.83], [0.0, 1.96, 17.85], [-7.85, 2.54, 18.73], [-7.85, 4.43, 18.76], [-7.85, 1.89, 20.49], [-7.85, 0.0, 20.53], [0.0, 4.51, 21.4], [0.0, 2.55, 21.43], [-0.01, 0.01, 23.24], [-0.02, 1.96, 23.28], [-7.9, 2.57, 24.14], [-7.9, 4.46, 24.17], [-7.96, 1.92, 25.97], [-7.89, 0.02, 25.98], [-0.0, 4.67, 26.95], [-0.08, 2.74, 26.9], [-0.01, 3.47, 43.21], [-0.8, 4.74, 43.43], [-9.34, 0.79, 42.81], [-0.83, 2.22, 42.75], [-8.19, 3.99, 41.12], [-9.07, 0.31, 41.16], [-1.1, 0.15, 40.4], [-2.01, 1.59, 40.39], [-9.36, 3.34, 38.84], [-0.83, 4.77, 38.85], [-9.36, 0.8, 38.07], [-0.83, 2.23, 38.07], [-8.18, 3.98, 36.52], [-9.07, 0.32, 36.53], [-1.11, 0.17, 35.75], [-2.01, 1.59, 35.74], [-9.36, 3.34, 34.2], [-0.83, 4.77, 34.2], [-9.36, 0.8, 33.42], [-0.83, 2.23, 33.42], [-8.18, 3.96, 31.87], [-9.09, 0.29, 31.87], [-8.23, 1.38, 31.1], [-9.08, 2.82, 31.11], [-9.34, 3.27, 29.54], [-0.87, 4.66, 29.52], [-9.42, 0.5, 28.61], [-0.7, 2.1, 28.66], [-2.37, 2.2, 43.21], [-3.16, 3.46, 43.43], [-2.27, 4.6, 42.81], [-3.19, 0.94, 42.75], [-1.12, 2.72, 41.12], [-2.0, 4.13, 41.16], [-3.46, 3.97, 40.4], [-4.36, 0.31, 40.39], [-2.29, 2.07, 38.84], [-3.18, 3.5, 38.85], [-2.29, 4.62, 38.07], [-3.18, 0.96, 38.07], [-1.11, 2.71, 36.52], [-2.0, 4.14, 36.53], [-3.47, 3.98, 35.75], [-4.36, 0.32, 35.74], [-2.29, 2.07, 34.2], [-3.18, 3.5, 34.2], [-2.29, 4.62, 33.42], [-3.18, 0.96, 33.42], [-1.1, 2.7, 31.86], [-2.0, 4.14, 31.88], [-1.12, 0.13, 31.03], [-1.99, 1.61, 31.04], [-2.23, 2.12, 29.49], [-3.21, 3.58, 29.54], [-2.67, 4.75, 28.52], [-3.22, 1.18, 28.7], [-4.72, 0.93, 43.21], [-5.51, 2.19, 43.43], [-4.62, 3.33, 42.81], [-5.55, 4.76, 42.75], [-3.48, 1.45, 41.12], [-4.35, 2.86, 41.16], [-5.81, 2.7, 40.4], [-6.72, 4.13, 40.39], [-4.65, 0.8, 38.84], [-5.54, 2.23, 38.85], [-4.64, 3.34, 38.07], [-5.54, 4.77, 38.07], [-3.47, 1.44, 36.52], [-4.36, 2.87, 36.53], [-5.82, 2.71, 35.75], [-6.72, 4.14, 35.74], [-4.65, 0.8, 34.2], [-5.54, 2.23, 34.2], [-4.64, 3.34, 33.42], [-5.54, 4.77, 33.42], [-3.44, 1.46, 31.87], [-4.36, 2.89, 31.87], [-3.44, 4.04, 31.13], [-4.33, 0.37, 31.13], [-4.64, 0.88, 29.54], [-5.56, 2.24, 29.55], [-4.74, 3.52, 29.16], [-5.49, 4.79, 29.01], [-7.08, 4.74, 43.21], [-7.87, 0.92, 43.43], [-6.98, 2.06, 42.81], [-7.9, 3.49, 42.75], [-5.83, 0.18, 41.12], [-6.71, 1.58, 41.16], [-8.17, 1.43, 40.4], [-9.07, 2.86, 40.39], [-7.0, 4.62, 38.84], [-7.89, 0.96, 38.85], [-7.0, 2.07, 38.07], [-7.9, 3.5, 38.07], [-5.82, 0.16, 36.52], [-6.72, 1.59, 36.53], [-8.18, 1.44, 35.75], [-9.07, 2.87, 35.74], [-7.0, 4.62, 34.2], [-7.89, 0.96, 34.2], [-7.0, 2.07, 33.42], [-7.9, 3.5, 33.42], [-5.81, 0.16, 31.87], [-6.73, 1.58, 31.87], [-5.85, 2.74, 31.19], [-6.72, 4.12, 31.15], [-6.98, 4.58, 29.49], [-7.92, 0.84, 29.49], [-7.09, 2.1, 29.15], [-7.85, 3.37, 28.91]], "largest_force_eV_per_A": 0.071}, "notes_on_the_results": {"known_limit": "Under AlGaN₂(010), the ordered cell's planes have unlike shares of its two mixed elements, where a random alloy's are alike. So the bare levels and the values there belong to that ordering and ending, and needn't be the alloy's."}, "run_times": ["structure search with the learned potential PET-MAD and D3 (208 atoms): 349 s on 16 vCPUs (Intel Xeon).", "r²SCAN+rVV10 potentials and edges of a bulk crystal in our DFT code, 2 runs (4 to 8 atoms): 3 to 5 s each on 16 vCPUs (AMD EPYC).", "HSE06 band edges of a bulk crystal in our DFT code, 2 runs (4 to 8 atoms): 4 to 7 s each on 16 vCPUs (AMD EPYC).", "r²SCAN+rVV10 relaxation of a slab in our DFT code, 3 runs (96 to 208 atoms): 87 to 457 s each on 16 vCPUs (Intel Xeon).", "r²SCAN+rVV10 single point of a slab in our DFT code, 3 runs (96 to 208 atoms): 40 to 75 s each on 16 vCPUs (AMD EPYC, Intel Xeon)."]}